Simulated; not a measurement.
{"formula": "ScMo2O7F", "space_group": "P2/c", "property": "elastic stiffness", "method": {"name": "r²SCAN, from the stresses under strains of about 1% with the atoms relaxed, at 0 K", "program": "dft", "known_error": "In our tests of r²SCAN on semiconductors and insulators without moments, the bulk modulus was typically 6% from the measured one (167 crystals), and the shear modulus 4%, mostly too high (57)."}, "notes": ["The constants are the independent ones, in Voigt's notation, with x along a and y in the plane of a and b.", "The first three moduli are a polycrystal's, as Hill's means of Reuss's and Voigt's bounds, and they give the sound speeds and the Debye temperature. The hydrostatic bulk modulus is a single crystal's, in the limit of zero pressure. The minimum conductivity is Cahill's estimate of what vibrations alone would carry in the same solid fully disordered, at high temperature, and isn't the crystal's.", "An elastically stable crystal can still have unstable vibrations.", "The remaining notes are on the crystal's structure and ground state.", "The gap in r²SCAN is typically 20 to 30% too narrow, by our tests."], "structure": {"cell": {"a": 4.054, "b": 6.325, "c": 11.219, "beta": 90.32}, "sites": [["Sc", "2e", 0, 0.2154, 0.25], ["Mo", "4g", 0.0908, 0.3185, 0.5927], ["O", "2e", 0, 0.5608, 0.25], ["O", "4g", 0.0018, 0.3458, 0.069], ["O", "4g", 0.0153, 0.0574, 0.6325], ["O", "4g", 0.4875, 0.3334, 0.9046], ["F", "2f", 0.5, 0.2138, 0.25]], "relaxed_in": "r²SCAN", "starting_structure": "a guess, made by putting other elements into another crystal's structure, and relaxing or resizing it with learned potentials"}, "values": {"bulk_modulus_GPa": 115, "shear_modulus_GPa": 53.0, "young_modulus_GPa": 138, "poisson_ratio": 0.3, "elastically_stable": true, "elastic_constants_GPa": {"C11": 185, "C12": 50.7, "C13": 44.7, "C22": 218, "C23": 105, "C33": 252, "C44": 62.0, "C55": 43.7, "C66": 28.1, "C15": 1.4, "C25": 2.2, "C35": -4.2, "C46": -0.6}, "density_g_per_cm3": 4.25, "hydrostatic_bulk_modulus_GPa": 112, "bulk_modulus_bounds_GPa": [112, 117], "shear_modulus_bounds_GPa": [48.9, 57.1], "universal_anisotropy_index": 0.89, "bulk_over_shear_modulus": 2.17, "young_moduli_along_x_y_z_GPa": [171, 168, 198], "linear_compressibilities_along_x_y_z_per_TPa": [4.17, 2.59, 2.16], "longitudinal_sound_speed_km_per_s": 6.61, "transverse_sound_speed_km_per_s": 3.53, "mean_sound_speed_km_per_s": 3.94, "debye_temperature_K": 499, "minimum_lattice_thermal_conductivity_W_per_m_K": 1.4}, "ground_state": {"method": "r²SCAN", "program": "dft", "energy_above_hull_meV_per_atom": 0, "magnetic_order": "none"}, "run_times": {"this_property": ["r²SCAN relaxation in a fixed cell for the elastic constants, 9 runs (22 atoms, 72 k-points): from 8 s (3 steps) to 28 s (7 steps) on 16 vCPUs (AMD EPYC), summing to 3.1 min."]}}